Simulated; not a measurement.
{"formula": "AlTa4S8", "space_group": "F-43m", "property": "plasma frequency and Fermi velocity", "method": {"name": "r²SCAN", "program": "The DFT code and BoltzTraP2 26.3.1", "known_error": "In our tests on 28 metals, its plasma frequencies missed the measured ones by 13% in the median and were mostly too high, most of all in the magnets Fe and FeSn, at 1.7 and 2.6 times the measured."}, "notes": ["BoltzTraP2 interpolated the bands from 45 irreducible k-points. The sums over the Fermi surface are at 300 K, without spin–orbit coupling. The plasma frequency is Drude's, unscreened. All electrons are taken to have one mean free path λ, which isn't calculated. Correlations that make electrons heavier are left out."], "caution": "The crystal's structure or ground state is in some doubt; see the notes after the results.", "values": {"plasma_frequency_eV": 1.57, "rms_fermi_velocity_1e5_m_per_s": 2.02, "resistivity_times_mean_free_path_1e-16_ohm_m2": 41.8}, "structure": {"cell": {"a": 9.977}, "sites": [["Al", "4a", 0, 0, 0], ["Ta", "16e", 0.3952, 0.3952, 0.3952], ["S", "16e", 0.1323, 0.1323, 0.1323], ["S", "16e", 0.6326, 0.6326, 0.6326]], "relaxed_in": "r²SCAN", "starting_structure": "a guess, made by putting other elements into another crystal's structure, and relaxing or resizing it with learned potentials"}, "ground_state": {"method": "r²SCAN", "program": "dft", "energy_above_hull_meV_per_atom": 45, "magnetic_order": "none"}, "notes_on_the_results": {"notes": ["On their own k-mesh, these sums have 0.44 states per eV and atom at the Fermi level.", "The remaining notes are on the crystal's structure and ground state.", "The crystal lies 45 meV per atom above another structure of this formula, one built by analogy with a form of MnTa₄S₈, in space group P6_3/mmc."]}, "run_times": {"this_property": ["r²SCAN single point with band energies, 2 runs (13 atoms, 6×6×6 k-mesh): 28 s (bands at 20 k-points) and 38 s (bands at 45 k-points) on 4 vCPUs (Intel Xeon).", "r²SCAN single point with band energies (13 atoms, 6×6×6 k-mesh, bands at 320 k-points): 17 s on 16 vCPUs (AMD EPYC).", "BoltzTraP2, band interpolation and Boltzmann transport, 2 runs (13 atoms, 3 bands): 3 s (20 irreducible k-points) and 3 s (45 irreducible k-points) on 4 vCPUs (AMD EPYC).", "Together these used 9.3 vCPU-minutes."]}}